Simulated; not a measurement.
{"formula": "Cd2SnAs4", "space_group": "Pnma", "property": "effective masses", "method": {"name": "r²SCAN+rVV10 without spin–orbit coupling or phonons, as the bare bands' conductivity masses, averaged over each edge's carriers at 300 K", "program": "The DFT code and BoltzTraP2 26.3.1", "known_error": "In our tests against HSE06 with spin–orbit coupling, r²SCAN's mean masses were 8% off for the electrons of 12 semiconductors and 13% off for the holes of nine, which were mostly too light."}, "notes": ["A carrier's mass is the harmonic mean over directions.", "The distance to the next band is the least at one k-point, among the states within 0.1 eV of the edge.", "Coordinates of k are in the reciprocal axes of the conventional cell."], "caution": "The crystal's structure or ground state is in some doubt; see the notes after the results.", "structure": {"cell": {"a": 7.297, "b": 7.704, "c": 12.842}, "sites": [["Cd", "8d", 0.086, 0.0305, 0.1279], ["Sn", "4c", 0.4211, 0.25, 0.9152], ["As", "4c", 0.0731, 0.25, 0.961], ["As", "4c", 0.1136, 0.25, 0.4092], ["As", "8d", 0.0575, 0.523, 0.681]], "relaxed_in": "r²SCAN+rVV10", "starting_structure": "a guess, made by putting other elements into another crystal's structure, and relaxing or resizing it with learned potentials"}, "values": {"electron_mass_mₑ": 0.2, "electron_masses_by_direction_mₑ": {"along c": 0.13, "along b": 0.22, "along a": 0.37}, "electron_density_of_states_mass_mₑ": 0.32, "effective_density_of_conduction_states_at_300_K_per_cm3": 4.5e+18, "conduction_bottom_at": "near k = (0, 0, 0.33)", "distance_to_the_next_conduction_band_eV": 0.31, "hole_mass_mₑ": 0.38, "hole_masses_by_direction_mₑ": {"along a": 0.18, "along c": 0.79, "along b": 0.98}, "hole_density_of_states_mass_mₑ": 1.1, "effective_density_of_valence_states_at_300_K_per_cm3": 3.1e+19, "valence_top_at": "near k = (0, 0.23, 0)", "distance_to_the_next_valence_band_eV": 0.11}, "ground_state": {"method": "r²SCAN+rVV10", "program": "dft", "energy_above_hull_meV_per_atom": 15, "magnetic_order": "none"}, "notes_on_the_results": {"notes": ["The remaining notes are on the crystal's structure and ground state.", "In r²SCAN+rVV10, a gap as narrow as this crystal's is often half the real one, or less."]}, "run_times": {"this_property": ["r²SCAN+rVV10 single point with band energies, 7 runs (28 atoms, 36 k-points): from 18 s (bands at 2 k-points) to 2.4 min (bands at 320 k-points) on 16 vCPUs (AMD EPYC), summing to 10 min.", "BoltzTraP2, band interpolation and Boltzmann transport (28 atoms, 6 bands, 596 irreducible k-points): 8 s on 4 vCPUs (Intel Xeon).", "Together these used 2.7 vCPU-hours."]}}